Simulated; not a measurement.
{"capacitor": "A film of polar (Pca2₁) Hf₀.₅Zr₀.₅O₂ (001), 8 cation planes thick, at the polar bulk's lattice, between Si-ended CoSi₂(001) electrodes", "model": "It's a periodic stack at 0 K, which starts as one domain with abrupt, coherent interfaces, though the search may move their outermost anions. One slab of the electrode joins the film's top to the next image's bottom, which shorts the capacitor. The cell's area is 26.4 Å², each plane has 2 of the film's cations, and the electrodes are strained onto it. The alloy is one ordered arrangement, with the same composition in every layer, so its gap can differ from a random alloy's. Unless a change is named, the film starts stoichiometric, with each face ending in half of a plane of O, one for each outermost cation. Polarisation is counted from the cubic fluorite's, with every O kept between its two planes of cations.", "method": "Plane-wave PAW DFT in VASP 6.6.1 at 520 eV, with 6 irreducible k-points, Gaussian smearing of 0.15 eV and no spin. For each face the learned potential PET-MAD proposed structures, from a basin-hopping search of the registry and the outermost atoms' places, at one orientation of the electrode. Where it found several low ones, they were ranked by three DFT steps each, in a film of 6 cation planes whose middle was held as in the bulk. The whole stack's atoms and its third cell vector were then relaxed in r²SCAN+rVV10, with PET-MAD proposing the steps. Every other method is a single point on that structure. A barrier is the distance from the Fermi level to the film's band edge, extrapolated to its outermost cations along the straight line of the electrostatic potential at its middle's atoms, whose slope is the field. In a polar (001) fluorite that line is fitted with a tail from each face, which falls to 31% a plane, so its field is the one that the middle would have without the faces' distortions. r²SCAN+rVV10's edges are those of a crystal that repeats the film's middle, on a Γ-centred mesh and without spin–orbit coupling. Each other method's edges are those, moved by its difference from r²SCAN+rVV10 in the bulk. r²SCAN+rVV10, PBEsol, LDA and RPBE, whose gaps are too small, are each self-consistent in the whole stack, as is TASK, whose gap is wider. The values with HSE06's edges keep r²SCAN+rVV10's potential and Fermi level in the stack. Here HSE06 is also self-consistent in the whole stack, electrode included, on a coarser mesh of 2 irreducible k-points. Its difference from r²SCAN+rVV10 on that mesh is added to r²SCAN+rVV10's values on the usual one. A hybrid isn't reliable in metals, so neither HSE06 value is a reference for the other. As a second code, Quantum ESPRESSO 7.5 repeats PBEsol on the same structure and k-points, with PseudoDojo's norm-conserving pseudopotentials at 84 Ry.", "known_errors": "These ideal interfaces miss our marks against measured ones, which are rough, oxidised and full of defects. Our 52 barriers with HSE06's edges are a mean of 0.6 eV (28%) off, counting three that we couldn't calculate as wholly wrong, and their changes between electrodes 0.47 eV (94%), with 71% of signs right. In GaN the Fermi level always came out too near the valence band, by up to 1.2 eV. In our own tests, HSE06 in the whole stack differed from its edges alone by a mean of 0.15 eV, and by up to 0.7 (25%). An electrode twice as thick moved two stacks' barriers by up to 0.07 eV (3%), and Quantum ESPRESSO matched VASP's PBEsol barriers to a mean of 0.01 eV (under 1%). Faces of nearly the same energy can have very different barriers, and the search can miss a lower one. Between HfO₂, Hf₀.₅Zr₀.₅O₂ and ZrO₂ on one electrode, beyond the usual shift between those films, 30% of the barriers differed by over 0.25 eV (14% of their mean), and the worst by 2.5 eV, which can reverse the change on switching. So such a difference may come from the face that was found, and not from the film or electrode.", "numerical_checks": "The relaxation took 5 DFT points, and left a largest force of 0.021 eV/Å. With the faces' tails fitted, r²SCAN+rVV10's voltage across the film, as the top's barrier less the bottom's, is -0.04 V, where a plain line gives -0.10. A single point with spin ended with no moment over 0.05 µB. A finer k-mesh moves PBEsol's barriers by up to 0.013 eV (0.3% of its gap), and the voltage across the film from -0.017 to -0.009 V.", "doubts": ["The electrode is strained by up to 5.1%."], "the_film's_bulk": {"lattice": "stress-free", "atoms_in_its_cell": 12, "that_cell's_r²SCAN+rVV10_edges_A": [5.245, 5.035, 5.057], "angles_deg": [90.0, 90.0, 90.0], "gaps_eV": {"r²SCAN+rVV10": 4.59, "PBEsol": 4.03, "LDA": 3.97, "RPBE": 4.14, "TASK": 5.33, "HSE06": 5.75}, "the_polar_phase's_r²SCAN+rVV10_polarisation_across_the_film_uC_per_cm2": 54.7, "its_PBEsol_optical_permittivity": 5.22}, "the_electrodes": {"crystal": "fluorite-type CoSi₂", "face": "Si-ended CoSi₂(001)", "r²SCAN+rVV10_bulk_a_b_c_A": [5.307, 5.307, 5.307], "principal_strains_to_fit_the_film_percent": [-1.2, -5.1], "atomic_planes": 7, "atoms_in_its_first_plane": {"Si": 4}}, "outcome_polarised_upwards": "It stays polar, with 101% of the bulk's polarisation across its middle.", "barriers_at_the_bottom_and_top_eV": {"HSE06's edges on r²SCAN+rVV10's line-up": {"for_electrons": [1.97, 1.93], "for_holes": [3.77, 3.81]}, "r²SCAN+rVV10": {"for_electrons": [1.55, 1.51], "for_holes": [3.03, 3.07]}, "PBEsol": {"for_electrons": [1.3, 1.28], "for_holes": [2.71, 2.73]}, "LDA": {"for_electrons": [1.22, 1.21], "for_holes": [2.75, 2.75]}, "RPBE": {"for_electrons": [1.37, 1.35], "for_holes": [2.75, 2.78]}, "TASK": {"for_electrons": [1.88, 1.88], "for_holes": [3.43, 3.43]}, "HSE06 in the whole stack": {"for_electrons": [1.96, 1.92], "for_holes": [3.78, 3.82]}, "PBEsol in Quantum ESPRESSO": {"for_electrons": [1.31, 1.29], "for_holes": [2.72, 2.74]}}, "upward_field_in_the_film_MV_per_cm": {"r²SCAN+rVV10": -0.2, "PBEsol": -0.1, "LDA": 0.0, "RPBE": -0.1, "TASK": 0.0, "HSE06 in the whole stack": -0.3, "PBEsol in Quantum ESPRESSO": -0.1}, "barriers_on_the_coarser_mesh_eV": {"r²SCAN+rVV10": {"for_electrons": [1.55, 1.56], "for_holes": [3.03, 3.02]}, "HSE06": {"for_electrons": [1.96, 1.97], "for_holes": [3.78, 3.77]}}, "run_times": ["search for an interface's structure with the learned potential PET-MAD, 2 runs (46 atoms): 319 to 328 s each on 32 vCPUs (AMD EPYC).", "first relaxation of a capacitor with the learned potential PET-MAD, 4 runs (58 to 70 atoms): 21 to 22 s each on 8 vCPUs (AMD EPYC).", "PBEsol single points of a capacitor, and of a crystal that repeats its film's middle, in Quantum ESPRESSO (70 atoms): 1,025 s on 32 vCPUs (AMD EPYC)."]}